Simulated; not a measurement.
{"property": "the segregation of a surface solute to a step, and its effect on the step's energy", "crystal": "bcc Mo", "terrace": "(110)", "step": "the step along [1-11]", "guest": "Co", "series": ["Solutes at the step along [1-11] on Mo(110), by the guest", "Co as a solute at steps, by the surface and its step"], "method": "Plane-wave PAW DFT in VASP 6.6.1, in r²SCAN+rVV10, PBEsol and RPBE, with the datasets Co and Mo_pv (made for PBE), a cutoff of 400 eV and 0.3 eV of first-order Methfessel–Paxton smearing, from which the energies are extrapolated to none. In rVV10, b is 11.95. PBEsol relaxed the atoms, keeping their symmetry, until no force passed 0.020 eV/Å, with rough real-space projectors and 8 k-points in the whole zone. Each method's energy is a single point on that structure, stretched to the method's own bulk lattice, on 18 k-points in PBEsol and as dense a mesh in the others. The guest began with 2 μB (shared over all its dataset's valence electrons) in every run, with collinear spins, from a density without spin. The guest's moment is that within its PAW sphere. There is no spin–orbit, zero-point or thermal term. No reconstruction was tried, though some real faces and edges have one. The slab is a (5 4 -1) vicinal face of 69 atoms, about 5 layers thick with its lowest 33 atoms held, whose terraces are 11.5 Å wide. It has one guest in each 8.1 Å along the steps. All sites share that cell and k-mesh, and the single points have a dipole correction.", "definitions": "The guest took the place of one Mo atom in the top layer: in the terrace's middle, in the step's edge, or in its foot, which is the lower terrace's first bare row. It was also added against the step, where the next row would begin, and in each sort of hollow in the terrace's middle. Those slabs have one more Mo atom, which is counted at the bulk metal's energy, as if it came from a kink. Deeper sites, kinks and pairs of guests weren't tried, and any of them may lie lower. The binding is the lowest energy in the terrace's middle less the lowest at the step, so a positive one means that the guest gathers at steps. The ratio of occupancies is the Boltzmann factor of that alone, for dilute guests in equilibrium. The change in the step's energy is for moving one guest from the terraces to each 8.1 Å of step. Distances are PBEsol's, with the edge and the terrace's plane taken at the unrelaxed sites, and neighbours' coordinates are along the step, across it towards the lower terrace, and up from the terrace. A change in the work function is from the clean slab's, is converged only to about 0.04 eV, and is left out where a run's density hadn't settled enough for that.", "known_errors": "This method missed our check against 30 observations of whether a guest gathers at steps, which asked it to beat always guessing steps. The sign of r²SCAN+rVV10's binding was right in 27 of the 29 that it was run on, and PBEsol's and RPBE's in 28 of 30, exactly as many as by that guess. Every wrong sign was that of a binding within about 0.06 eV of zero, and r²SCAN+rVV10's for Fe in Pt compared unlike magnetic states. The test is weak: only two of the observed guests stay on terraces, several were seen as rows and not as single atoms, and it doesn't test the binding's size. Those counts are for our usual k-mesh. On a denser one, r²SCAN+rVV10's binding of S on Cu(100) goes from just under zero to 0.02 eV, which makes that sign wrong too. The cell's size is the largest numerical error that we found. In PBEsol tests of guests on Cu, Mo and Ru, terraces about 1.5 times as wide moved the binding by 0.01 to 0.12 eV, which is 5 to 40% of those over 0.1 eV. From five to seven layers, that of Cu in Mo ranged from 0.30 to 0.35 eV. From five to eight, that of In in Cu fell from 0.13 to 0.09 eV, though on a denser k-mesh only from 0.11 to 0.10. Denser meshes moved four guests' bindings by at most 0.02 eV (17%), but that of S on a thinner slab of Cu(100) from 0.03 to 0.06 eV. For 40 guests on Cu and Ag that we chose for their sensitivity to the mesh, one 1.4 times as dense each way as our usual one moved the bindings by a median of 0.03 eV and by at most 0.05 eV, and those over 0.1 eV by 4 to 30%. On Al, a mesh 1.7 times as dense each way as our usual one moved them by up to 0.05 eV, which took that of Ag from 0.25 to 0.20 eV (20%). Relaxing in each method moved those of In and O on Cu, which have no spin, by under 0.01 eV (5%). In r²SCAN+rVV10 it lowered that of Mo in Cu, whose moment differs between methods, by 0.03 eV (19%). Randomly moved starts found no lower site in four cases.", "binding_to_the_step_eV": {"r²SCAN+rVV10": 0.26, "PBEsol": 0.31, "RPBE": 0.26}, "agreement": "The methods agree on its sign, and their range is 20% of their mean.", "energies_relative_to_that_in_the_terrace_eV": {"in the edge": {"r²SCAN+rVV10": -0.26, "PBEsol": -0.31, "RPBE": -0.26}, "in the foot": {"r²SCAN+rVV10": 0.37, "PBEsol": 0.47, "RPBE": 0.42}, "added against the step": {"r²SCAN+rVV10": 0.06, "PBEsol": -0.02, "RPBE": -0.03}, "added on the terrace": {"r²SCAN+rVV10": 0.56, "PBEsol": 0.46, "RPBE": 0.34}}, "lowest_at_the_step": {"r²SCAN+rVV10": "in the edge", "PBEsol": "in the edge", "RPBE": "in the edge"}, "check_of_the_k_mesh": "On the relaxations' mesh, which is about 1.5 times as coarse each way, PBEsol's binding changes by +35 meV (11%), and its energies relative to the terrace by up to 35 meV. The values' own mesh usually errs by much less.", "log10_of_the_ratio_of_the_best_step_site's_occupancy_to_the_best_terrace_site's": {"25 °C": {"r²SCAN+rVV10": 4.3, "PBEsol": 5.3, "RPBE": 4.5}, "200 °C": {"r²SCAN+rVV10": 2.7, "PBEsol": 3.3, "RPBE": 2.8}, "400 °C": {"r²SCAN+rVV10": 1.9, "PBEsol": 2.3, "RPBE": 2.0}}, "change_in_the_step's_energy_at_this_coverage_meV_per_ang": {"r²SCAN+rVV10": -31, "PBEsol": -38, "RPBE": -32}, "clean_step_energy_from_thicker_slabs_meV_per_ang": {"r²SCAN+rVV10": 179, "PBEsol": 168, "RPBE": 142}, "second_start_of_the_spin": "Where the guest kept a moment in r²SCAN+rVV10, that method began again from PBEsol's magnetic state, and the lower end counts. The two ends agreed within 0.01 eV.", "sites": [{"site": 1, "place": "in the terrace", "nearest_atoms": "4 Mo beneath the surface at 2.47 to 2.89 Å and 4 Mo of the terrace at 2.68 to 2.75 Å", "above_the_terrace's_plane_ang": -0.32, "energy_relative_to_that_in_the_terrace_eV": {"r²SCAN+rVV10": 0.0, "PBEsol": 0.0, "RPBE": 0.0}, "change_in_the_work_function_eV": {"PBEsol": -0.02}, "moment_muB": {"r²SCAN+rVV10": 1.8, "PBEsol": 0.9, "RPBE": 1.3}, "neighbours_from_the_guest_ang": ["Mo -0.90 1.27 -1.92", "Mo 0.92 -1.31 -1.91", "Mo 0.96 2.49 0.23", "Mo -2.71 -0.04 0.24", "Mo -0.88 -2.58 0.24", "Mo 2.74 0.01 0.24", "Mo 1.80 1.24 -1.88", "Mo -1.79 -1.28 -1.88", "Mo -1.75 2.46 0.18", "Mo 1.81 -2.54 0.21"]}, {"site": 2, "place": "in the edge", "nearest_atoms": "2 Mo beneath the surface at 2.34 to 2.77 Å, 1 Mo of the foot at 2.51 Å, 1 Mo of the terrace at 2.57 Å and 2 Mo of the edge at 2.69 to 2.71 Å", "beyond_the_edge_ang": -0.21, "above_the_edge_ang": -0.4, "energy_relative_to_that_in_the_terrace_eV": {"r²SCAN+rVV10": -0.26, "PBEsol": -0.31, "RPBE": -0.26}, "moment_muB": {"r²SCAN+rVV10": 1.7, "PBEsol": 0.3, "RPBE": 1.0}, "neighbours_from_the_guest_ang": ["Mo 0.90 -1.07 -1.87", "Mo -0.90 1.55 -1.76", "Mo -0.91 -2.39 0.30", "Mo 2.68 0.12 0.22", "Mo -2.70 0.10 0.22", "Mo -1.82 -1.04 -1.81", "Mo 1.79 1.49 -1.77", "Mo 1.80 -2.32 0.25"]}, {"site": 3, "place": "in the foot", "nearest_atoms": "6 Mo beneath the surface at 2.60 to 3.09 Å, 2 Mo of the edge at 2.63 to 3.08 Å, 2 Mo of the foot at 2.69 to 2.72 Å and 2 Mo of the terrace at 2.69 to 3.08 Å", "beyond_the_edge_ang": 1.29, "above_the_edge_ang": -2.31, "energy_relative_to_that_in_the_terrace_eV": {"r²SCAN+rVV10": 0.37, "PBEsol": 0.47, "RPBE": 0.42}, "change_in_the_work_function_eV": {"PBEsol": -0.01}, "moment_muB": {"r²SCAN+rVV10": 1.9, "PBEsol": 1.2, "RPBE": 1.5}, "neighbours_from_the_guest_ang": ["Mo 0.84 -1.26 -2.12", "Mo 0.90 -1.37 2.05", "Mo -0.96 1.29 -2.09", "Mo 0.91 2.52 0.01", "Mo 2.68 0.02 0.13", "Mo -0.95 -2.54 0.09", "Mo -2.72 0.01 0.11", "Mo 1.74 1.27 -2.08", "Mo -1.85 -1.25 -2.10", "Mo -1.82 -1.35 2.08", "Mo -1.79 2.51 0.02", "Mo 1.75 -2.54 0.07"]}, {"site": 4, "place": "added against the step", "nearest_atoms": "2 Mo of the foot at 2.28 to 2.59 Å, 1 Mo of the terrace at 2.48 Å and 1 Mo of the edge at 2.55 Å", "beyond_the_edge_ang": 2.32, "above_the_edge_ang": -0.48, "energy_relative_to_that_in_the_terrace_eV": {"r²SCAN+rVV10": 0.06, "PBEsol": -0.02, "RPBE": -0.03}, "change_in_the_work_function_eV": {"PBEsol": 0.03}, "moment_muB": {"r²SCAN+rVV10": 1.7, "PBEsol": 0.7, "RPBE": 1.1}, "neighbours_from_the_guest_ang": ["Mo 1.06 -1.02 -1.75", "Mo -0.78 1.56 -1.76", "Mo -0.80 -2.40 0.34", "Mo -1.70 -0.99 -1.68", "Mo 1.93 1.52 -1.78", "Mo 1.91 -2.38 0.30"]}, {"site": 5, "place": "added on the terrace", "nearest_atoms": "4 Mo of the terrace at 2.29 to 2.70 Å", "above_the_terrace's_plane_ang": 1.58, "energy_relative_to_that_in_the_terrace_eV": {"r²SCAN+rVV10": 0.56, "PBEsol": 0.46, "RPBE": 0.34}, "change_in_the_work_function_eV": {"PBEsol": -0.15}, "moment_muB": {"r²SCAN+rVV10": 1.6, "PBEsol": 0.2, "RPBE": 0.9}, "neighbours_from_the_guest_ang": ["Mo -0.94 1.30 -1.64", "Mo 0.96 -1.33 -1.63", "Mo -1.74 -1.28 -1.61", "Mo 1.76 1.24 -1.63"]}], "clean_slab_in_PBEsol": {"work_function_eV": 4.45, "atom_of_the_terrace": {"neighbours_within_3.3_ang": 10, "filled_d_states'_centre_relative_to_the_Fermi_level_eV": -2.32}, "atom_of_the_foot": {"neighbours_within_3.3_ang": 12, "filled_d_states'_centre_relative_to_the_Fermi_level_eV": -2.53}, "atom_of_the_edge": {"neighbours_within_3.3_ang": 8, "filled_d_states'_centre_relative_to_the_Fermi_level_eV": -2.2}}, "bulk_lattices_ang": {"r²SCAN+rVV10": {"a": 3.149}, "PBEsol": {"a": 3.128}, "RPBE": {"a": 3.174}}, "doubts": ["Some of these results are doubtful; see the notes after them."], "notes_on_the_results": {"doubts": ["The single points leave forces of up to 0.76 eV/Å in r²SCAN+rVV10 and 0.35 eV/Å in RPBE, so relaxing further in those methods would change the energy more than usual.", "In r²SCAN+rVV10 the guest's moment differs by up to 1.6 μB from that with which its site was relaxed, so the structure may not suit that state."]}, "run_times": ["r²SCAN+rVV10 fit of a bulk lattice, in VASP (1 atoms): 108 s on 16 vCPUs (AMD EPYC).", "PBEsol fit of a bulk lattice, in VASP (1 atoms): 34 s on 16 vCPUs (AMD EPYC).", "RPBE fit of a bulk lattice, in VASP (1 atoms): 27 s on 16 vCPUs (Intel Xeon).", "PBEsol relaxation of a slab, in VASP (23 atoms): 602 s on 16 vCPUs (AMD EPYC).", "PBEsol relaxation of a slab, in VASP, 5 runs (69 to 70 atoms): 1,943 to 4,796 s each on 32 vCPUs (AMD EPYC, Intel Xeon).", "PBEsol relaxation of a slab, in VASP, which ended unfinished (70 atoms): 7,870 s on 32 vCPUs (AMD EPYC).", "PBEsol single point of a slab, in VASP, 7 runs (69 to 70 atoms): 595 to 2,671 s each on 32 vCPUs (AMD EPYC, Intel Xeon).", "r²SCAN+rVV10 single point of a slab, in VASP, 10 runs (69 to 70 atoms): 4,075 to 5,485 s each on 32 vCPUs (AMD EPYC).", "RPBE single point of a slab, in VASP, 5 runs (69 to 70 atoms): 2,767 to 3,545 s each on 32 vCPUs (AMD EPYC)."]}